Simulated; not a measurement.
{"formula": "SrAl2As2", "space_group": "P2/m", "property": "orbital make-up of the electronic states", "method": {"name": "r²SCAN, with Löwdin's projections of the states", "program": "our DFT code", "known_error": "In our tests on 61 crystals, our DFT code and VASP agreed within 0.05 eV on a centre and 1 point on a share nine times in ten, but another choice of orbitals often changes a share by 10 to 60% of itself, and typically moves a centre by 0.1 eV, or by 0.3 for an early metal's d and 0.7 for a metal's p."}, "notes": ["Our DFT code projects the states on free atoms' orbitals, made orthogonal by Löwdin's method, and our own script averages over energy, so counts and shares are approximate.", "A shell's centre is the mean energy of the middle 80% of its filled states, over all its element's atoms, and its marks are the means around their 10% and 90% points. Its count includes its share of the bonds, so a formally empty shell has one too.", "Energies are from the valence-band top, and states are counted down to −17 eV. A shell may have gaps between its marks, so its centre is a mean and needn't be a level. Weight in a distant band can pull a mark far out, and the centre too.", "The shares of the highest filled and the lowest empty state are means over any states that are degenerate with them. Those within 0.3 eV can differ, since a flatter band nearby can outweigh that state.", "The rest of the states lies in shells that aren't named, such as most elements' outer s, or in no orbital, as between the atoms. Most metals' empty p shells aren't projected on, so their neighbours' counts and shares take in part of that weight.", "The empty d shell of Sr is projected on for the shares, and not for the counts.", "The d shell of Sr is wide enough to take in part of the neighbours' states, so its weight in the filled states can be too high."], "structure": {"cell": {"a": 9.741, "b": 4.044, "c": 12.623, "beta": 96.69}, "sites": [["Sr", "1a", 0, 0, 0], ["Sr", "1g", 0.5, 0, 0.5], ["Sr", "2n", 0.1953, 0.5, 0.2789], ["Al", "2m", 0.1128, 0, 0.5671], ["Al", "2m", 0.3961, 0, 0.0559], ["Al", "2n", 0.1991, 0.5, 0.8272], ["Al", "2n", 0.4028, 0.5, 0.7218], ["As", "2m", 0.0564, 0, 0.7595], ["As", "2m", 0.4416, 0, 0.2563], ["As", "2n", 0.2404, 0.5, 0.0269], ["As", "2n", 0.2629, 0.5, 0.538]], "relaxed_in": "r²SCAN", "starting_structure": "a guess, made by putting other elements into another crystal's structure, and relaxing or resizing it with learned potentials"}, "values": {"filled_shells": {"Al 3p": {"electrons_per_atom": 1.9, "centre_eV": null, "lower_mark_eV": null, "upper_mark_eV": -1.1}, "As 4s": {"electrons_per_atom": 1.5, "centre_eV": -11.23, "lower_mark_eV": -11.9, "upper_mark_eV": -7.7}, "As 4p": {"electrons_per_atom": 4.2, "centre_eV": -3.04, "lower_mark_eV": -5.6, "upper_mark_eV": -1.4}}, "shares_within_0.3_eV_of_the_valence_band_top_percent": {"As 4p": 55, "Al 3p": 25, "Sr 4d": 7, "As 4s": 1, "the rest": 13}, "shares_within_0.3_eV_of_the_conduction_band_bottom_percent": {"Sr 4d": 47, "Al 3p": 17, "As 4p": 14, "As 4s": 5, "the rest": 17}, "shares_of_the_highest_filled_state_percent": {"As 4p": 58, "Al 3p": 25, "Sr 4d": 1, "As 4s": 1, "the rest": 14}, "shares_of_the_lowest_empty_state_percent": {"Sr 4d": 51, "Al 3p": 14, "As 4p": 12, "As 4s": 6, "the rest": 17}}, "ground_state": {"method": "r²SCAN", "program": "our DFT code", "energy_above_hull_meV_per_atom": 41, "magnetic_order": "none"}, "notes_on_the_results": {"notes": ["Part of Al 3p lies far down, among the s bands, which pull its lower mark down to −11.3 eV, and can pull its centre too, which comes out at −4.16 eV, so neither is given as a value.", "The remaining notes are on the crystal's structure and ground state.", "At its size, the gap in r²SCAN is typically 20 to 40% too narrow, by our tests, and can be under half the real one."]}, "run_times": {"this_property": ["Our DFT code, r²SCAN single point with density of states, 2 runs (20 atoms, 63 k-points, 420-point k-mesh for the density of states): 59 to 62 s each on 16 vCPUs (AMD EPYC).", "Of these, the runs added for the analysis of the shells (methods run: r²SCAN) used 17 vCPU-minutes.", "Of these, the runs added for the analysis of the band edges (methods run: r²SCAN) used 16 vCPU-minutes.", "A calculation may also rest on runs that weren't added for it."]}}